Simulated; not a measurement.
{"film": "amorphous Ga–Zn oxide (Ga:Zn = 2:1)", "defect": "one added O", "series": "Added O atoms in amorphous Ga–Zn oxide (Ga:Zn = 2:1), from site to site", "method": "Plane-wave PAW DFT in our DFT code, at the one k-point (¼, ¼, ¼) and at the film's own fixed lattice. r²SCAN found the structures, with the middle of a smooth cutoff at 330 eV in the searches and then at 540 eV. HSE06, DD-PBE0 and HISS are single points at those structures, at 510 eV. DD-PBE0 has 1/ε∞ = 0.313 of exact exchange, by the film's calculated ε∞, and HISS is a double range-separated hybrid. An even number of electrons was relaxed without spin, and then tested for a lower magnetic state in r²SCAN, but in the hybrids only at a peroxide's saddles with a narrow gap. \"HSE06, relaxed\" is no single point, but has each structure converged again in HSE06. At each charge DFT relaxed starting structures about the site. Where a first round of those gave a form of the wanted sort, with an even number of electrons, a learned potential proposed more. The lowest form of that sort was taken, which needn't be the lowest in the cell. Where hops were searched, it then settled, step by step, into any lower minimum that it reaches with its charge kept, either over less than 0.2 eV or, if that minimum is no hop away, by a way no higher than its lowest hop. The film wasn't annealed about it. At −2 the added O is an oxide ion like the rest, and is taken to be the one that is left over when all O are matched to the perfect film's sites by the least movement. At 0 two O are bonded, as a peroxide. The first starts lay within about 3.5 Å of the chosen O, and were followed wherever they relaxed to. The charge −1, which has one hole within 4.2 Å of the added O, was searched from their forms. A single hole counts as trapped if two atoms have at least 0.45 of its spin in r²SCAN, by Hirshfeld's moments. r²SCAN tends to spread a hole, and to distort the film too little about it. It may find none where a hybrid would, and the hybrids' single points may bind one too weakly. That, or a missed form, would make the correlation energy U too low. So a hole was also relaxed in HSE06 directly, with the metals pushed back from one O near the defect, and the spin set there. It began from r²SCAN's lowest minimum, or from the form with no hole, and r²SCAN's starts may include its result. In \"HSE06, relaxed\", levels and comparisons between sites take the lower of the two forms, unless that hole went over 4.2 Å away. Where it's over 0.1 eV the lower, those comparisons leave out the other methods' values that involve this charge, as a film's means always do. They leave out those values in every method where HSE06's hole didn't stay at the defect, and r²SCAN's lies over 0.2 eV above one that spread or went elsewhere. A hop moves the defect by over 1.5 Å, or changes which anions are bonded to each other. It keeps its charge all the way, and in r²SCAN has a barrier back of at least 0.15 eV. Ways on which the charge leaves for a band weren't aimed at, and don't count. An oxide ion often moves by pushing on the next, so any O within 3 Å of it may make that move. But where the spare's own place moves no more than 1.5 Å, it's called a rearrangement, and isn't ranked among the ion's hops. A peroxide's paths were searched without spin, so a lower one on which its two holes part would be missed. A hop's barrier is r²SCAN's highest saddle over the start, with no zero-point energy or correction for images. Where it has several, those within 0.1 eV of that one were tested too, and some lower ones, as where its prefactor is large. So was every saddle at which a peroxide's bond is over 1.6 Å long, or shared with a third O, as the hybrids raise those. Its rate adds the waiting time over any of them that lengthens the wait by a quarter or more in some method. An untested one may still be the slowest. A rate is along that one way, and counts no time in any minimum but the start. A hop's end may fall further. A single hop may be undone, so these aren't the activation energies of diffusion. Climbing-image nudged elastic bands (NEBs) ran towards the likeliest neighbouring minima. A saddle was sought at each hump, and any that converged was relaxed down both sides, until saddles, or NEBs with no hump, joined the two ends, or a few rounds had run. The lowest hops found are given, with each sort of end in turn. Rates are from harmonic transition-state theory with quantum modes and no thermal expansion, times Skodje and Truhlar's tunnelling factor for a parabolic barrier. A prefactor is one saddle's rate divided by exp(−barrier/kT), so it includes the zero-point energy, which the barrier leaves out. Every method's rate has r²SCAN's prefactor, in which any other mode within 15 cm⁻¹ of zero counts as 15. The modes are the whole cell's, at the lower cutoff. Structures and charges are r²SCAN's. A way that was still unjoined after a few rounds of NEBs was dropped, unless those put it under every joined hop, in which case more were run. In, Ga and Zn count as bonded to O, F or N within 2.65, 2.35 and 2.5 Å, and to Cl within 0.35 more. Two anions are bonded within 2.1 Å, or 2.3 with Cl. A metal's count of O leaves out an added O₂. Its bond to O is broken or made if it passes that length by 0.15 Å on both sides.", "film's_making": "The film is modelled by 8 cubic, periodic and stoichiometric cells of 168 atoms, with no surface and no hydrogen of their own. A learned potential cooled each from a melt, at 10 K/ps from 1,900 to 700 K, at no pressure. r²SCAN relaxed the cells to zero pressure, though a cube keeps a shear stress of about 1 GPa, and aged them: it put a vacancy (neutral, and +2) or a proton at each O, or a hydride beside each metal atom, relaxed, undid that and relaxed again, and kept any form that was over 0.04 eV lower with no O–O or metal–metal bond. A wider search can still find lower ones. A sputtered or ALD film isn't made so, and its structure may differ.", "known_errors": "At 14 sites of seven such defects in two compositions, r²SCAN's search was repeated with about twice the starts and paths. Two, of F and Cl in an O's place, found lower starts and hadn't ended. Of the others' 14 lowest barriers, eight stayed within 0.05 eV, and six fell, by 3 to 23%, so a lower hop is often missed. Converged again in cells four times as large, in r²SCAN at the lower cutoff, 13 barriers moved by 0.06 eV (root mean square; 4% of their mean), and one of them by about 20%. Another, which moves 26 atoms, didn't converge there. At the same structures, 94 r²SCAN barriers, none of them O₂'s, differed in VASP by 0.05 eV (root mean square; 4% of their mean), and the oxide ion's by 9%. Against the RPA at the same structures, 131 barriers of F, Cl, N₂ and the oxide ion differed by 8% in r²SCAN, 4% in HSE06, 5% in DD-PBE0 and 14% in HISS (root mean squares, over their mean of 1.3 eV). But 31 of a peroxide were on average 5% under the RPA's in r²SCAN, and 28% over it in HSE06, 33% in DD-PBE0 and 55% in HISS. These defects' prefactors weren't tested, and nor was the harmonic approximation.", "lab_check": "We know of no measured barrier or rate that is surely this defect's, so these values are unchecked.", "cell": {"atoms": "Ga48 Zn24 O96", "side_Å": 12.8, "film's_density_g/cm³": 5.08}, "site": "cell 4, site 161, an O that was chosen at random, apart from its cell's others", "charges": [{"charge": "−2", "start": {"it_is": "an oxide ion", "its_anions": [{"atom": "O", "its_metals_(and_how_many_O_each_has)": "Ga at 1.88 Å (5 O), Zn at 1.91 Å (4 O), Zn at 1.94 Å (5 O)", "Bader_charge_e": -1.3}]}, "other_charges'_lowest_forms,_with_electrons_at_the_conduction_edge": {"0": {"away_Å": 2.0, "over_this_start,_with_that_move_but_no_barrier_eV": {"r²SCAN": 2.08, "HSE06": 2.56, "DD-PBE0": 3.7, "HISS": 3.41, "HSE06, relaxed": 2.62}}, "−1": {"away_Å": 0.2, "over_this_start,_with_that_move_but_no_barrier_eV": {"r²SCAN": 1.07, "HSE06": 1.55, "DD-PBE0": 2.13, "HISS": 1.99, "HSE06, relaxed": 1.55}}}, "search": "22 relaxations at neighbouring places, 15 NEBs and 19 saddles, some of which may be the same", "hops": [{"hop": "the spare oxide ion moves on", "the_spare's_place_moves,_whichever_O_takes_it,_by_Å": 3.41, "saddles_on_the_way": 1, "film's_change": {"furthest_move": "O by 1.77 Å", "move_over_0.5_Å": "4 O, 1 Zn and 1 Ga", "bonds_broken": "3 Zn–O", "bonds_made": "2 Ga–O and 3 Zn–O"}, "saddle": {"its_unstable_mode_moves_most": "O", "moving_O's_metals": "Ga at 1.84 Å (4 O), Ga at 1.86 Å (5 O), Zn at 2.08 Å (5 O)", "atoms_within_3.5_Å_of_the_moving_O_xyz": "O 0.00 0.00 0.00; Ga 0.65 0.98 1.42; Ga -1.69 0.74 -0.20; Zn 0.31 -0.67 -1.95; O -1.06 1.60 1.58; O -1.64 -0.06 -2.03; O 1.77 0.59 -1.88; O 0.32 -2.26 1.36; Ga -1.54 -1.91 1.32; O -2.76 -0.57 0.69; O 1.15 -0.05 2.87; Zn 1.24 2.42 -1.60; O 0.01 -2.79 -1.47; O 1.93 2.26 1.68; O -2.51 2.36 -0.49", "imaginary_wavenumber_cm⁻¹": 57}, "end": {"it_is": "an oxide ion", "its_anions": [{"atom": "O", "its_metals_(and_how_many_O_each_has)": "Ga at 1.91 Å (5 O), Ga at 1.95 Å (5 O), Ga at 2.03 Å (5 O), Zn at 2.06 Å (5 O)", "Bader_charge_e": -1.3}]}, "end_over_the_start_eV": {"r²SCAN": 0.16, "HSE06": 0.16, "DD-PBE0": 0.17, "HISS": 0.24, "HSE06, relaxed": 0.16}, "barrier_eV": {"r²SCAN": 0.6, "HSE06": 0.56, "DD-PBE0": 0.54, "HISS": 0.52, "HSE06, relaxed": 0.57}, "barrier's_range_across_methods": {"eV": 0.07, "percent_of_their_mean": 13}, "zero-point_change_eV": 0.03, "rates": {"100 °C": {"prefactor_THz": 0.49, "log10_of_the_rate_per_second": {"r²SCAN": 3.6, "HSE06": 4.1, "DD-PBE0": 4.4, "HISS": 4.6, "HSE06, relaxed": 4.1}, "range_in_decades": 1.0}, "250 °C": {"prefactor_THz": 0.58, "log10_of_the_rate_per_second": {"r²SCAN": 6.0, "HSE06": 6.3, "DD-PBE0": 6.5, "HISS": 6.7, "HSE06, relaxed": 6.3}, "range_in_decades": 0.7}, "400 °C": {"prefactor_THz": 0.62, "log10_of_the_rate_per_second": {"r²SCAN": 7.3, "HSE06": 7.6, "DD-PBE0": 7.7, "HISS": 7.9, "HSE06, relaxed": 7.6}, "range_in_decades": 0.6}}}, {"hop": "the spare oxide ion moves on", "the_spare's_place_moves,_whichever_O_takes_it,_by_Å": 3.46, "saddles_on_the_way": 2, "film's_change": {"furthest_move": "O by 2.18 Å", "move_over_0.5_Å": "5 O and 1 Ga", "bonds_broken": "1 Ga–O and 2 Zn–O", "bonds_made": "2 Ga–O"}, "saddle": {"its_unstable_mode_moves_most": "O", "moving_O's_metals": "Ga at 1.94 Å (5 O), Ga at 2.01 Å (5 O), Zn at 2.50 Å (5 O)", "atoms_within_3.5_Å_of_the_moving_O_xyz": "O 0.00 0.00 0.00; Ga 1.30 -1.27 0.70; Ga 1.39 1.17 -0.85; O 2.39 0.32 0.55; Zn -2.01 -0.32 -1.44; Ga -1.42 1.37 1.53; O -2.11 1.35 -0.26; O 0.18 -2.78 -0.02; O 1.23 0.48 -2.54; O -2.16 -1.48 1.63; O 0.95 -1.67 2.51; O 0.51 2.94 -1.22; Ga -0.77 -1.25 2.93; Zn 0.63 -1.24 -3.00; Ga -1.58 -2.91 0.50; O -1.02 0.52 3.17", "imaginary_wavenumber_cm⁻¹": 125}, "end": {"it_is": "an oxide ion", "its_anions": [{"atom": "O", "its_metals_(and_how_many_O_each_has)": "Ga at 1.84 Å (4 O), Ga at 1.91 Å (5 O), Ga at 1.95 Å (5 O)", "Bader_charge_e": -1.32}]}, "end_over_the_start_eV": {"r²SCAN": 0.19, "HSE06": 0.25, "DD-PBE0": 0.29, "HISS": 0.35, "HSE06, relaxed": 0.25}, "barrier_eV": {"r²SCAN": 0.8, "HSE06": 0.85, "DD-PBE0": 0.9, "HISS": 0.98, "HSE06, relaxed": 0.85}, "barrier's_range_across_methods": {"eV": 0.18, "percent_of_their_mean": 21}, "zero-point_change_eV": -0.05, "rates": {"100 °C": {"prefactor_THz": 29.0, "log10_of_the_rate_per_second": {"r²SCAN": 2.7, "HSE06": 2.0, "DD-PBE0": 1.4, "HISS": 0.2, "HSE06, relaxed": 2.0}, "range_in_decades": 2.4}, "250 °C": {"prefactor_THz": 24.0, "log10_of_the_rate_per_second": {"r²SCAN": 5.7, "HSE06": 5.2, "DD-PBE0": 4.8, "HISS": 3.9, "HSE06, relaxed": 5.2}, "range_in_decades": 1.7}, "400 °C": {"prefactor_THz": 23.0, "log10_of_the_rate_per_second": {"r²SCAN": 7.4, "HSE06": 7.0, "DD-PBE0": 6.6, "HISS": 6.0, "HSE06, relaxed": 7.0}, "range_in_decades": 1.3}}}], "barriers_of_the_other_hops_that_were_found,_in_r²SCAN_at_the_lower_cutoff_eV": [1.02, 1.03, 1.12, 2.19]}, {"charge": "0", "start": {"it_is": "a peroxide ion", "bonds": ["O–O at 1.493 Å"], "its_anions": [{"atom": "O", "its_metals_(and_how_many_O_each_has)": "Ga at 1.90 Å (4 O)", "Bader_charge_e": -0.69}, {"atom": "O", "its_metals_(and_how_many_O_each_has)": "Zn at 2.05 Å (4 O), Zn at 2.08 Å (4 O), Ga at 2.19 Å (5 O)", "Bader_charge_e": -0.73}]}, "other_charges'_lowest_forms,_with_electrons_at_the_conduction_edge": {"−1": {"away_Å": 1.9, "over_this_start,_with_that_move_but_no_barrier_eV": {"r²SCAN": -1.01, "HSE06": -1.01, "DD-PBE0": -1.56, "HISS": -1.41, "HSE06, relaxed": -1.07}}, "−2": {"away_Å": 2.0, "over_this_start,_with_that_move_but_no_barrier_eV": {"r²SCAN": -2.08, "HSE06": -2.56, "DD-PBE0": -3.7, "HISS": -3.41, "HSE06, relaxed": -2.62}}}, "search": "36 relaxations at neighbouring places, 21 NEBs and 25 saddles, some of which may be the same", "hops": [{"hop": "the O–O bond passes to another pair of O", "saddles_on_the_way": 1, "film's_change": {"furthest_move": "O by 0.94 Å", "move_over_0.5_Å": "1 O and 2 Zn", "bonds_broken": "1 Ga–O and 3 Zn–O", "bonds_made": "1 Ga–O and 1 Zn–O"}, "saddle": {"its_unstable_mode_moves_most": "O", "bonds": ["O–O at 1.806 Å", "O–O at 1.955 Å"], "its_anions": [{"atom": "O", "its_metals_(and_how_many_O_each_has)": "Ga at 1.90 Å (4 O), Ga at 2.22 Å (5 O)", "Bader_charge_e": -0.66}, {"atom": "O", "its_metals_(and_how_many_O_each_has)": "Ga at 1.86 Å (4 O), Ga at 1.88 Å (5 O)", "Bader_charge_e": -0.98}, {"atom": "O", "its_metals_(and_how_many_O_each_has)": "Ga at 1.95 Å (5 O), Zn at 1.95 Å (4 O), Zn at 2.00 Å (4 O)", "Bader_charge_e": -1.08}], "moving_O's_metals": "Ga at 1.90 Å (4 O), Ga at 2.22 Å (5 O)", "atoms_within_3.5_Å_of_the_moving_O_xyz": "O 0.00 0.00 0.00; O 1.66 -0.53 0.49; Ga -0.75 0.77 1.56; O -1.58 0.67 -0.93; Ga 1.88 0.55 -1.03; Zn -0.76 2.41 -1.24; O 1.22 2.31 -1.28; O -1.43 -2.20 1.43; Zn -1.77 -0.61 -2.44; O 0.07 2.35 1.99; O 1.62 -0.19 -2.64; O -0.43 -0.19 3.11; Ga 1.99 -2.35 0.65; O -2.56 1.11 1.58; Ga -0.13 -1.95 2.78; Ga -3.38 0.60 -0.17", "imaginary_wavenumber_cm⁻¹": 258}, "end": {"it_is": "a peroxide ion", "bonds": ["O–O at 1.519 Å"], "its_anions": [{"atom": "O", "its_metals_(and_how_many_O_each_has)": "Ga at 1.99 Å (5 O), Ga at 2.02 Å (5 O)", "Bader_charge_e": -0.7}, {"atom": "O", "its_metals_(and_how_many_O_each_has)": "Ga at 1.88 Å (4 O), Ga at 2.03 Å (5 O)", "Bader_charge_e": -0.76}]}, "end_over_the_start_eV": {"r²SCAN": 0.7, "HSE06": 0.67, "DD-PBE0": 0.64, "HISS": 0.62, "HSE06, relaxed": 0.67}, "barrier_eV": {"r²SCAN": 0.94, "HSE06": 1.2, "DD-PBE0": 1.27, "HISS": 1.36, "HSE06, relaxed": 1.21}, "barrier's_range_across_methods": {"eV": 0.42, "percent_of_their_mean": 35}, "zero-point_change_eV": 0.02, "rates": {"100 °C": {"prefactor_THz": 8.0, "log10_of_the_rate_per_second": {"r²SCAN": 0.2, "HSE06": -3.4, "DD-PBE0": -4.3, "HISS": -5.4, "HSE06, relaxed": -3.4}, "range_in_decades": 5.6}, "250 °C": {"prefactor_THz": 9.7, "log10_of_the_rate_per_second": {"r²SCAN": 3.9, "HSE06": 1.4, "DD-PBE0": 0.7, "HISS": -0.1, "HSE06, relaxed": 1.4}, "range_in_decades": 4.0}, "400 °C": {"prefactor_THz": 11.0, "log10_of_the_rate_per_second": {"r²SCAN": 6.0, "HSE06": 4.0, "DD-PBE0": 3.5, "HISS": 2.9, "HSE06, relaxed": 4.0}, "range_in_decades": 3.1}}}], "barriers_of_the_other_hops_that_were_found,_in_r²SCAN_at_the_lower_cutoff_eV": [1.22, 1.62, 1.91], "notes": ["In r²SCAN, HSE06, DD-PBE0, HISS and relaxed HSE06, another charge's lowest form lies under the top of every hop that was found, so it may sooner change its charge in a film that has free electrons. Doing so in place may take more."]}], "note_on_the_runs": "A run of rough relaxations has up to four, with the time of all and the steps of the longest.", "run_times": ["rough r²SCAN relaxations of a search, in our DFT code, 15 runs (169 atoms): 347 to 1,181 s each on 4 vCPUs (AMD EPYC, AMD EPYC 9755, Intel Xeon).", "rough r²SCAN bands, with their saddles and descents, in our DFT code, 36 runs (169 atoms): 367 to 2,764 s each on 4 vCPUs (AMD EPYC, AMD EPYC 9755, Intel Xeon).", "r²SCAN saddle search and single point, in our DFT code, 3 runs (169 atoms): 262 to 401 s each on 8 vCPUs (AMD EPYC, AMD EPYC 9755).", "single points in HSE06, DD-PBE0, HISS, with the search for lower states, in our DFT code, 6 runs (169 atoms): 37 to 62 s each on one H100.", "HSE06 saddle search and single point, in our DFT code, 3 runs (169 atoms): 28 to 32 s each on one H100.", "r²SCAN relaxation and single point, in our DFT code, 3 runs (169 atoms): 225 to 249 s each on 8 vCPUs (AMD EPYC, AMD EPYC 9755).", "HSE06 relaxation and single point, in our DFT code, 3 runs (169 atoms): 22 to 27 s each on one H100.", "the whole cell's rough r²SCAN force constants, by finite differences, in our DFT code, 5 runs (169 atoms): 157 to 200 s each on one H100."]}